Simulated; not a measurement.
{"formula": "Ti3Pd2Si3", "space_group": "Cmcm", "property": "Bader charges", "method": {"name": "r²SCAN, with Bader's analysis of the density", "program": "our DFT code", "known_error": "In our tests on over 100 crystals, our DFT code's and VASP's mean charges of an element differed by 0.01 e in the median, and by about 0.3 e at most, in perchlorates, where our DFT code's match a calculation with all the electrons."}, "notes": ["Sites are numbered by element in the order of the structure's list, and are given only where an element's atoms differ by 0.05 e or more.", "A Bader charge is not an oxidation state: in a salt it's usually smaller, and in an alloy it also counts how the atoms share the space.", "Our own script averages the atoms' charges, and gives any maximum of the density on a bond between two like atoms of a non-metal or metalloid to those atoms.", "Electrons between the atoms, as in an electride, count as an atom's unless the density has a maximum there."], "structure": {"cell": {"a": 3.761, "b": 10.182, "c": 12.52}, "sites": [["Ti", "4c", 0, 0.1347, 0.25], ["Ti", "8f", 0, 0.4406, 0.1221], ["Pd", "8f", 0, 0.2734, 0.5887], ["Si", "4c", 0, 0.8581, 0.25], ["Si", "8f", 0, 0.0982, 0.0437]], "relaxed_in": "r²SCAN", "starting_structure": "a guess, made by putting other elements into a known structure and scaling its cell"}, "values": {"mean_charges_e": {"Ti": 1.34, "Pd": -1.21, "Si": -0.53}, "charges_of_unlike_sites_e": {"Si1": -0.97, "Si2": -0.31}, "mean_basin_volumes_Å3": {"Ti": 11.1, "Pd": 19.0, "Si": 16.2}}, "ground_state": {"method": "r²SCAN", "program": "our DFT code", "energy_above_hull_meV_per_atom": 67, "magnetic_order": "none"}, "run_times": {"this_property": ["Our DFT code, r²SCAN single point with Bader charges (16 atoms, 450 k-points): 16 s on 16 vCPUs (Intel Xeon)."]}}